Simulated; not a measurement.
{"material": "Fd-3m LaRh₂(100) on I4/mcm AgAuF₄(100)", "family": "metals on semiconductors and insulators", "design": {"substrate": "AgAuF4", "film": "LaRh2", "fit": 1}, "method": "One abrupt interface between two stoichiometric slabs in vacuum, at 0 K, with the film strained to the substrate. Indices are on the axes of each space group's standard setting. Each crystal was relaxed beforehand in r²SCAN+rVV10 in VASP. The learned potential PET-MAD ranked its faces and endings, and with D3 chose the arrangement, and but for magnetic metals and some other magnets set the film's thinning and inner displacements and each slab's far face, which DFT holds as they are. r²SCAN+rVV10 in our DFT code (PAW, 480 eV, dipole correction) relaxed up to 6 Å on each side of the interface, and the same atoms of each slab alone, for up to three pairs of endings. The values are those of the pair with the highest work of separation less the cost of its two cuts, which is the potential's less what the bare slabs gain in DFT. Band edges are those of the unstrained bulk crystals in HSE06, plus any spin–orbit shift from r²SCAN in VASP, lined up by the atoms' potentials in each slab's middle, and followed to the interface along any field there.", "check_against_measurements": {"summary": "The barriers were compared with published measurements on 249 pairs, whatever face was measured and with a pair's two barriers related by its measured gap, and were 0.45 eV off for electrons and 0.53 for holes (root mean square), with the largest misses on wide gaps. Their differences between two substrates under one metal beat predicting none, though for electrons only narrowly without the gaps of over 5 eV, but those between two metals on one substrate didn't: they were 0.44 eV off against 0.38, though 70% of those measured at 0.2 eV or more had the right sign. The works were compared with those of 62 pairs, mostly from liquid drops on ceramics or glass and then raised by 28% (the median by which the solid metals' calculated surface energies exceed their liquids' measured surface tensions), and were 0.76 J/m² too high on average, most of all on nitrides, SiC and diamond, and their differences were worse than predicting none (1.04 against 0.54 J/m²). The dipole is unchecked. Where two metals' barriers were calculated to differ by 0.65 eV or more, the measured difference was typically a third of that, so a ranking of metals is the calculation's, and may not hold in real contacts. The 25 electron barriers that were calculated at 0.6 eV or less, with 1.5 eV or more for holes, were 0.5 eV too low on average. About a fifth of the library was added after this comparison: most of its magnets, ordered alloys and semimetals, every crystal of over 24 atoms, and those with Pr, Nd or a noble gas. Eleven electron barriers with those metals, seven of them Cr's, were then 0.77 eV off, or 0.43 without Cr on BN, which was 2.2 eV too low. Three more were stopped unfinished.", "properties": {"electron barrier": {"bar": "missed, with an error in a change of substrate of 0.63 eV, against a bar of 0.40 and 1.31 for predicting no change", "least_change_taken_as_resolved": "0.65 eV"}, "hole barrier": {"bar": "missed, with an error in a change of substrate of 0.80 eV, against a bar of 0.40 and 1.71 for predicting no change", "least_change_taken_as_resolved": "0.8 eV"}}, "failed": {"a barrier's change between two metals on one substrate": "an error of 0.44 eV, against a bar of 0.40 and 0.38 for predicting no change", "work of separation": "an error in a change of 1.04 J/m², against a bar of 0.45 and 0.54 for predicting no change"}}, "known_limit": "Against measurements of liquid metals on crystals with a gap, this method's works of separation did worse than predicting no change. They are those of ideal, clean faces, and can be many times the measured ones, above all on diamond, SiC and nitrides. Our DFT code often warns that a k-mesh, which is shifted off Γ, lacks the crystal's symmetry. For 107 bulk crystals with that warning, the HSE06 gaps were within 0.1 eV of VASP's. Its effect on the slabs is untested.", "warnings": ["Nothing tests how far the two crystals would react in time, or whether this interface could be grown. Other faces, endings or oxygen contents can give very different values."], "caution": "Some of these results are doubtful; see the notes after them.", "substrate": {"formula": "AgAuF4", "space_group": "I4/mcm", "lattice_lengths_A": [5.623, 5.623, 10.803], "face": "(100)", "cells_in_the_ending": 1, "outer_planes_before_relaxing": "F₄, Ag₂Au₂ at 1.0 Å, F₄ at 2.0 Å, F₄ at 2.8 Å", "on_the_relaxed_bare_face": "each element's outermost atom lies at a depth of 0.0 Å for F, 0.9 Å for Au and 1.0 Å for Ag", "hse06_gap_eV": 2.3, "r2scan_rvv10_gap_without_spin_orbit_coupling_eV": 1.03, "spin_orbit_coupling_included": true, "bare_ionisation_energy_eV": 7.97, "bare_electron_affinity_eV": 5.67}, "film": {"formula": "LaRh2", "space_group": "Fd-3m", "lattice_lengths_A": [7.628, 7.628, 7.628], "face": "(100)", "cells_in_the_ending": 1, "outer_planes_before_relaxing": "Rh₂, La at 1.0 Å, Rh₂ at 1.9 Å, La at 2.9 Å", "on_the_relaxed_bare_face": "each element's outermost atom lies at a depth of 0.0 Å for Rh and 0.4 Å for La", "note": "The lattice lengths are the unstrained crystal's, and the bare levels the strained film's.", "bare_work_function_eV": 3.98}, "fit": "2 cells of LaRh₂(100) on 1 of AgAuF₄(100), with [011] along [010], in 60.7 Å² and 138 atoms; the film is strained by +4.2% and +0.1% in the plane and −2.8% along its normal", "values": {"electron_barrier_eV": 1.43, "hole_barrier_eV": 0.87, "work_of_separation_J_per_m2": 2.76, "shortest_distance_across_A": 2.18, "interface_dipole_eV": -3.12}, "standard_errors": {}, "definitions": {"electron_barrier_eV": "The substrate's conduction edge less the Fermi level.", "hole_barrier_eV": "The Fermi level less the substrate's valence edge.", "work_of_separation_J_per_m2": "The energy to part the interface into two relaxed slabs, with the film still strained.", "shortest_distance_across_A": "The shortest distance between an atom of the substrate and one of the film.", "interface_dipole_eV": "How far joining raises the film's levels against the substrate's, from where a common vacuum level puts them."}, "search": ["the learned potential PET-MAD, with D3's dispersion, relaxed 30 placings of 3 pairs of endings, and has a work of separation of 2.73 J/m² for this one", "AgAuF₄ ends, before relaxing and in one cell of its face, in F₄, Ag₂Au₂ at 1.0 Å, F₄ at 2.0 Å, F₄ at 2.8 Å", "LaRh₂ ends, before relaxing and in one cell of its face, in Rh₂, La at 1.0 Å, Rh₂ at 1.9 Å, La at 2.9 Å"], "other_endings": [], "bonding": "shortest distance across 2.18 Å (Rh–F, the film's atom first); contacts within 1.17 times their covalent radii and 0.7 Å of both atoms' shortest: Rh–F 6.6 per nm² at 2.18–2.22 Å, La–F 6.6 per nm² at 2.26–2.27 Å, Rh–Au 6.6 per nm² at 2.59 Å, La–Au 1.6 per nm² at 2.94 Å", "structure": {"cell_A": [[5.623, 0.0, 0.0], [0.0, 10.803, 0.0], [0.0, 0.0, 50.4]], "symbols": "F F F F Ag Ag Au Au F F F F F F F F Ag Ag Au Au F F F F F F F F Ag Ag Au Au F F F F F F F F Ag Ag Au Au F F F F F F F F Ag Ag Au Au F F F F F F F F Ag Ag Au Au F F F F F F F F Ag Ag Au Au F F F F F F F F Ag Ag Au Au F F F F La Rh Rh La Rh Rh La Rh Rh La Rh Rh La Rh Rh La Rh Rh La Rh Rh La Rh Rh La Rh Rh La Rh Rh La Rh Rh La Rh Rh La Rh Rh La Rh Rh", "substrate_atoms": 96, "positions_from_the_learned_potential_A": [[1.2, 6.76, 7.6], [4.45, 9.42, 7.61], [1.19, 4.03, 7.61], [4.43, 1.35, 7.6], [2.81, 2.69, 8.58], [2.81, 8.1, 8.58], [0.16, 5.4, 8.5], [5.47, 10.8, 8.49], [4.7, 4.04, 9.4], [0.91, 1.36, 9.4], [4.72, 6.76, 9.4], [0.93, 9.44, 9.41], [3.75, 1.38, 10.46], [1.87, 4.01, 10.46], [3.76, 9.42, 10.46], [1.87, 6.78, 10.46], [0.0, 8.1, 11.37], [5.62, 2.7, 11.37], [2.78, 10.8, 11.42], [2.85, 5.4, 11.42], [1.8, 9.42, 12.39], [3.82, 6.78, 12.39], [1.8, 1.38, 12.39], [3.82, 4.02, 12.39], [0.98, 6.78, 13.29], [4.64, 9.42, 13.29], [0.98, 4.02, 13.29], [4.64, 1.38, 13.29], [2.81, 2.7, 14.28], [2.81, 8.1, 14.28], [5.62, 5.4, 14.28], [5.62, 0.0, 14.28], [4.64, 4.02, 15.26], [0.98, 1.38, 15.26], [4.64, 6.78, 15.26], [0.98, 9.42, 15.26], [3.79, 1.38, 16.11], [1.83, 4.02, 16.11], [3.79, 9.42, 16.11], [1.83, 6.78, 16.11], [5.62, 8.1, 17.09], [5.62, 2.7, 17.09], [2.81, 0.0, 17.09], [2.81, 5.4, 17.09], [1.83, 9.42, 18.07], [3.79, 6.78, 18.07], [1.83, 1.38, 18.07], [3.79, 4.02, 18.07], [0.98, 6.78, 18.92], [4.64, 9.42, 18.92], [0.98, 4.02, 18.92], [4.64, 1.38, 18.92], [2.81, 2.7, 19.9], [2.81, 8.1, 19.9], [5.62, 5.4, 19.9], [5.62, 0.0, 19.9], [4.64, 4.02, 20.88], [0.98, 1.38, 20.88], [4.64, 6.78, 20.88], [0.98, 9.42, 20.88], [3.79, 1.38, 21.73], [1.83, 4.02, 21.73], [3.79, 9.42, 21.73], [1.83, 6.78, 21.73], [5.62, 8.1, 22.71], [5.62, 2.7, 22.71], [2.81, 0.0, 22.71], [2.81, 5.4, 22.71], [1.83, 9.42, 23.69], [3.79, 6.78, 23.69], [1.83, 1.38, 23.69], [3.79, 4.02, 23.69], [1.02, 6.77, 24.63], [4.59, 9.41, 24.56], [1.0, 4.02, 24.65], [4.58, 1.39, 24.55], [2.81, 2.76, 25.69], [2.81, 8.05, 25.69], [0.03, 5.41, 25.61], [5.59, 0.0, 25.48], [4.6, 4.08, 26.57], [1.02, 1.35, 26.4], [4.63, 6.76, 26.55], [1.03, 9.48, 26.41], [3.76, 1.43, 27.36], [1.81, 3.94, 27.63], [3.76, 9.39, 27.36], [1.82, 6.87, 27.62], [0.01, 8.29, 28.14], [5.62, 2.53, 28.14], [3.78, 0.01, 28.94], [2.37, 5.41, 29.02], [1.43, 9.33, 29.78], [4.89, 6.81, 29.8], [1.43, 1.49, 29.78], [4.89, 4.01, 29.8], [3.15, 2.69, 42.8], [0.35, 4.13, 41.96], [0.35, 1.28, 41.95], [3.16, 5.4, 40.95], [4.56, 2.7, 40.23], [1.77, 2.71, 40.22], [0.35, 5.41, 39.22], [3.16, 1.36, 38.34], [3.17, 4.05, 38.33], [0.35, 2.71, 37.38], [1.76, 5.41, 36.47], [4.57, 5.41, 36.47], [3.16, 2.71, 35.46], [0.37, 4.08, 34.63], [0.33, 1.33, 34.64], [3.2, 5.41, 33.51], [4.72, 2.6, 32.74], [1.63, 2.8, 32.74], [0.36, 5.41, 31.2], [3.22, 1.42, 31.08], [3.12, 4.0, 31.1], [3.15, 8.1, 42.8], [0.35, 9.53, 41.96], [0.35, 6.68, 41.95], [3.16, 10.8, 40.95], [4.56, 8.1, 40.23], [1.77, 8.11, 40.22], [0.35, 0.01, 39.22], [3.16, 6.76, 38.34], [3.17, 9.45, 38.33], [0.35, 8.11, 37.38], [1.76, 0.01, 36.47], [4.57, 0.01, 36.47], [3.16, 8.11, 35.46], [0.33, 9.49, 34.64], [0.37, 6.73, 34.63], [3.12, 0.01, 33.49], [4.72, 8.22, 32.74], [1.63, 8.02, 32.74], [0.33, 0.01, 31.08], [3.12, 6.82, 31.1], [3.22, 9.4, 31.08]], "relaxed_positions_A": [[1.2, 6.76, 7.6], [4.45, 9.42, 7.61], [1.19, 4.03, 7.61], [4.43, 1.35, 7.6], [2.81, 2.69, 8.58], [2.81, 8.1, 8.58], [0.16, 5.4, 8.5], [5.47, 10.8, 8.49], [4.7, 4.04, 9.4], [0.91, 1.36, 9.4], [4.72, 6.76, 9.4], [0.93, 9.44, 9.41], [3.75, 1.38, 10.46], [1.87, 4.01, 10.46], [3.76, 9.42, 10.46], [1.87, 6.78, 10.46], [0.0, 8.1, 11.37], [5.62, 2.7, 11.37], [2.78, 10.8, 11.42], [2.85, 5.4, 11.42], [1.8, 9.42, 12.39], [3.82, 6.78, 12.39], [1.8, 1.38, 12.39], [3.82, 4.02, 12.39], [0.98, 6.78, 13.29], [4.64, 9.42, 13.29], [0.98, 4.02, 13.29], [4.64, 1.38, 13.29], [2.81, 2.7, 14.28], [2.81, 8.1, 14.28], [5.62, 5.4, 14.28], [5.62, 0.0, 14.28], [4.64, 4.02, 15.26], [0.98, 1.38, 15.26], [4.64, 6.78, 15.26], [0.98, 9.42, 15.26], [3.79, 1.38, 16.11], [1.83, 4.02, 16.11], [3.79, 9.42, 16.11], [1.83, 6.78, 16.11], [5.62, 8.1, 17.09], [5.62, 2.7, 17.09], [2.81, 0.0, 17.09], [2.81, 5.4, 17.09], [1.83, 9.42, 18.07], [3.79, 6.78, 18.07], [1.83, 1.38, 18.07], [3.79, 4.02, 18.07], [0.98, 6.78, 18.92], [4.64, 9.42, 18.92], [0.98, 4.02, 18.92], [4.64, 1.38, 18.92], [2.81, 2.7, 19.9], [2.81, 8.1, 19.9], [5.62, 5.4, 19.9], [5.62, 0.0, 19.9], [4.64, 4.02, 20.88], [0.98, 1.38, 20.88], [4.64, 6.78, 20.88], [0.98, 9.42, 20.88], [3.79, 1.38, 21.73], [1.83, 4.02, 21.73], [3.79, 9.42, 21.73], [1.83, 6.78, 21.73], [5.62, 8.1, 22.71], [5.62, 2.7, 22.71], [2.81, 0.0, 22.71], [2.81, 5.4, 22.71], [1.83, 9.42, 23.69], [3.79, 6.78, 23.69], [1.83, 1.38, 23.69], [3.79, 4.02, 23.69], [1.03, 6.79, 24.6], [4.58, 9.41, 24.53], [1.03, 4.02, 24.61], [4.58, 1.39, 24.53], [2.82, 2.74, 25.67], [2.82, 8.07, 25.67], [0.05, 5.41, 25.57], [5.59, 0.0, 25.45], [4.65, 4.06, 26.53], [1.01, 1.35, 26.38], [4.66, 6.76, 26.53], [1.02, 9.46, 26.38], [3.76, 1.41, 27.34], [1.88, 3.98, 27.53], [3.76, 9.4, 27.34], [1.89, 6.84, 27.52], [0.04, 8.24, 28.09], [5.66, 2.57, 28.09], [3.77, 0.01, 28.93], [2.36, 5.41, 29.01], [1.42, 9.32, 29.69], [4.85, 6.81, 29.73], [1.41, 1.49, 29.69], [4.85, 4.01, 29.73], [3.13, 2.69, 42.76], [0.33, 4.12, 41.92], [0.34, 1.28, 41.91], [3.14, 5.4, 40.92], [4.54, 2.7, 40.19], [1.75, 2.7, 40.19], [0.33, 5.41, 39.19], [3.15, 1.36, 38.3], [3.15, 4.05, 38.3], [0.33, 2.71, 37.34], [1.74, 5.41, 36.44], [4.55, 5.41, 36.44], [3.15, 2.7, 35.46], [0.38, 4.08, 34.6], [0.3, 1.33, 34.61], [3.2, 5.41, 33.5], [4.68, 2.59, 32.74], [1.63, 2.79, 32.74], [0.33, 5.41, 31.14], [3.2, 1.46, 31.0], [3.1, 3.97, 31.03], [3.13, 8.09, 42.76], [0.33, 9.53, 41.92], [0.34, 6.68, 41.91], [3.14, 10.8, 40.92], [4.54, 8.1, 40.19], [1.75, 8.11, 40.19], [0.33, 0.0, 39.19], [3.15, 6.76, 38.3], [3.15, 9.45, 38.3], [0.33, 8.11, 37.34], [1.74, 0.01, 36.44], [4.55, 0.01, 36.44], [3.15, 8.11, 35.46], [0.3, 9.48, 34.61], [0.38, 6.74, 34.6], [3.09, 0.01, 33.46], [4.68, 8.22, 32.74], [1.63, 8.02, 32.74], [0.34, 0.01, 31.0], [3.1, 6.85, 31.03], [3.2, 9.35, 31.0]], "largest_force_eV_per_A": 0.037}, "notes_on_the_results": {"warnings": ["The crystals have begun to react or mix, and the values include that. These atoms have lost at least half of their shortest bonds to their own crystal, and are bonded to the other: 2 Au of AgAuF₄ (from F to Rh) and 4 F of AgAuF₄ (from Au to Rh)."]}, "run_times": ["structure search with the learned potential PET-MAD and D3 (138 atoms): 552 s on 16 vCPUs (AMD EPYC).", "r²SCAN+rVV10 potentials and edges of a bulk crystal in our DFT code (12 atoms): 5 s on 16 vCPUs (AMD EPYC).", "HSE06 band edges of a bulk crystal in our DFT code (12 atoms): 8 s on 16 vCPUs (AMD EPYC).", "r²SCAN+rVV10 relaxation of a slab in our DFT code, 3 runs (42 to 138 atoms): 68 to 806 s each on 16 vCPUs (AMD EPYC, Intel Xeon).", "r²SCAN+rVV10 single point of a slab in our DFT code (138 atoms): 406 s on 60 vCPUs (Intel Xeon).", "r²SCAN+rVV10 single point of a slab in our DFT code, 2 runs (42 to 96 atoms): 196 to 366 s each on 16 vCPUs (Intel Xeon)."]}